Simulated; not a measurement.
{"film": "amorphous In–Ga oxide (In:Ga = 3:1)", "defect": "an added N₂ molecule", "series": "N₂ molecules in amorphous In–Ga oxide (In:Ga = 3:1), from site to site", "method": "Plane-wave PAW DFT in our DFT code, at the one k-point (¼, ¼, ¼) and at the film's own fixed lattice. r²SCAN found the structures, with the middle of a smooth cutoff at 330 eV in the searches and then at 540 eV. HSE06, DD-PBE0 and HISS are single points at those structures, at 510 eV. DD-PBE0 has 1/ε∞ = 0.255 of exact exchange, by the film's calculated ε∞, and HISS is a double range-separated hybrid. An even number of electrons was relaxed without spin, and then tested for a lower magnetic state in r²SCAN, but not in the hybrids. \"HSE06, relaxed\" is no single point, but has each structure converged again in HSE06. At each charge DFT relaxed starting structures about the site. Where a first round of those gave a form of the wanted sort, with an even number of electrons, a learned potential proposed more. The lowest form of that sort was taken, which needn't be the lowest in the cell. Where hops were searched, it then settled, step by step, into any lower minimum that it reaches with its charge kept, either over less than 0.2 eV or, if that minimum is no hop away, by a way no higher than its lowest hop. The film wasn't annealed about it. Only whole, neutral N₂ was searched. The first starts lay within about 3.5 Å of the chosen O, and were followed wherever they relaxed to. No dispersion correction was added, which would lower a molecule's energy in the film. Its turning and rattling are treated as harmonic vibrations, which is crude in a wide void. A hop moves the defect by over 1.5 Å, or changes which anions are bonded to each other. It keeps its charge all the way, and in r²SCAN has a barrier back of at least 0.15 eV. Ways on which the charge leaves for a band weren't aimed at, and don't count. A hop may only cross the void that it's in, and leaving that can take several times as much, so the lowest doesn't show how mobile it is. It starts beside its cell's widest void, so the barriers to leaving that are probably higher than those between narrower places. A hop's barrier is r²SCAN's highest saddle over the start, with no zero-point energy or correction for images. Where it has several, those within 0.1 eV of that one were tested too, and some lower ones, as where its prefactor is large. Its rate adds the waiting time over any of them that lengthens the wait by a quarter or more in some method. An untested one may still be the slowest. A rate is along that one way, and counts no time in any minimum but the start. A hop's end may fall further. A single hop may be undone, so these aren't the activation energies of diffusion. Climbing-image nudged elastic bands (NEBs) ran towards the likeliest neighbouring minima. A saddle was sought at each hump, and any that converged was relaxed down both sides, until saddles, or NEBs with no hump, joined the two ends, or a few rounds had run. The lowest hops found are given, with each sort of end in turn. Rates are from harmonic transition-state theory with quantum modes and no thermal expansion, times Skodje and Truhlar's tunnelling factor for a parabolic barrier. A prefactor is one saddle's rate divided by exp(−barrier/kT), so it includes the zero-point energy, which the barrier leaves out. Every method's rate has r²SCAN's prefactor, in which any other mode within 15 cm⁻¹ of zero counts as 15. The modes are the whole cell's, at the lower cutoff. Structures and charges are r²SCAN's. A way that was still unjoined after a few rounds of NEBs was dropped, unless those put it under every joined hop, in which case more were run. In, Ga and Zn count as bonded to O, F or N within 2.65, 2.35 and 2.5 Å, and to Cl within 0.35 more. Two anions are bonded within 2.1 Å, or 2.3 with Cl. A metal's count of O leaves out an added O₂. Its bond to O is broken or made if it passes that length by 0.15 Å on both sides.", "film's_making": "The film is modelled by 8 cubic, periodic and stoichiometric cells of 180 atoms, with no surface and no hydrogen of their own. A learned potential cooled each from a melt, at 10 K/ps from 1,900 to 700 K, at no pressure. r²SCAN relaxed the cells to zero pressure, though a cube keeps a shear stress of about 1 GPa, and aged them: it put a vacancy (neutral, and +2) or a proton at each O, or a hydride beside each metal atom, relaxed, undid that and relaxed again, and kept any form that was over 0.04 eV lower with no O–O or metal–metal bond. A wider search can still find lower ones. A sputtered or ALD film isn't made so, and its structure may differ.", "known_errors": "At 14 sites of seven such defects in two compositions, r²SCAN's search was repeated with about twice the starts and paths. Two, of F and Cl in an O's place, found lower starts and hadn't ended. Of the others' 14 lowest barriers, eight stayed within 0.05 eV, and six fell, by 3 to 23%, so a lower hop is often missed. Converged again in cells four times as large, in r²SCAN at the lower cutoff, 13 barriers moved by 0.06 eV (root mean square; 4% of their mean), and one of them by about 20%. Another, which moves 26 atoms, didn't converge there. At the same structures, 94 r²SCAN barriers, none of them O₂'s, differed in VASP by 0.05 eV (root mean square; 4% of their mean), and the oxide ion's by 9%. Against the RPA at the same structures, 131 barriers of F, Cl, N₂ and the oxide ion differed by 8% in r²SCAN, 4% in HSE06, 5% in DD-PBE0 and 14% in HISS (root mean squares, over their mean of 1.3 eV). These defects' prefactors weren't tested, and nor was the harmonic approximation.", "lab_check": "We know of no measured barrier or rate that is surely this defect's, so these values are unchecked.", "cell": {"atoms": "In54 Ga18 O108", "side_Å": 13.27, "film's_density_g/cm³": 6.51}, "site": "cell 1, site 112, an O that was chosen beside its cell's widest void", "charges": [{"charge": "0", "start": {"it_is": "an N₂ molecule", "bonds": ["N–N at 1.097 Å"], "its_anions": [{"atom": "N", "its_metals_(and_how_many_O_each_has)": "none", "Bader_charge_e": -0.01}, {"atom": "N", "its_metals_(and_how_many_O_each_has)": "none", "Bader_charge_e": -0.11}]}, "search": "12 relaxations at neighbouring places, 6 NEBs and 3 saddles, some of which may be the same", "hops": [{"hop": "N₂ moves to another place", "its_move_Å": 4.32, "saddles_on_the_way": 1, "film's_change": {"furthest_move": "N by 4.44 Å", "move_over_0.5_Å": "2 N, 2 O and 2 In", "bonds_broken": "3 In–O", "bonds_made": "2 In–O"}, "saddle": {"its_unstable_mode_moves_most": "N", "bonds": ["N–N at 1.105 Å"], "its_anions": [{"atom": "N", "its_metals_(and_how_many_O_each_has)": "In at 2.51 Å (5 O), In at 2.65 Å (5 O)", "Bader_charge_e": -0.09}, {"atom": "N", "its_metals_(and_how_many_O_each_has)": "In at 2.46 Å (5 O)", "Bader_charge_e": -0.09}], "atoms_within_3.5_Å_of_the_moving_N_xyz": "N 0.00 0.00 0.00; N 0.94 0.32 -0.48; O 1.06 -1.32 1.58; In -0.15 2.28 0.93; O -0.58 0.68 -2.37; O -2.04 1.87 -0.07; Ga -2.22 0.70 -1.51; O 1.77 -1.88 -1.14; In 0.35 -2.83 0.22; In 2.86 -0.73 0.77; In 0.30 -1.26 -2.76; O 1.99 1.92 1.31; O -0.79 1.21 2.70; O -0.91 -2.53 -1.58; O 0.80 3.02 -0.88; O -3.08 -0.74 -0.83; In 0.40 -0.51 3.33; Ga 0.05 2.45 -2.47", "imaginary_wavenumber_cm⁻¹": 92}, "end": {"it_is": "an N₂ molecule", "bonds": ["N–N at 1.099 Å"], "its_anions": [{"atom": "N", "its_metals_(and_how_many_O_each_has)": "In at 2.46 Å (5 O)", "Bader_charge_e": -0.06}, {"atom": "N", "its_metals_(and_how_many_O_each_has)": "In at 2.33 Å (5 O)", "Bader_charge_e": -0.1}]}, "end_over_the_start_eV": {"r²SCAN": 1.66, "HSE06": 1.57, "DD-PBE0": 1.57, "HISS": 1.45, "HSE06, relaxed": 1.56}, "barrier_eV": {"r²SCAN": 2.12, "HSE06": 2.06, "DD-PBE0": 2.06, "HISS": 1.98, "HSE06, relaxed": 2.04}, "barrier's_range_across_methods": {"eV": 0.15, "percent_of_their_mean": 7}, "zero-point_change_eV": 0.05, "rates": {"100 °C": {"prefactor_THz": 0.81, "log10_of_the_rate_per_second": {"r²SCAN": -16.8, "HSE06": -15.9, "DD-PBE0": -15.9, "HISS": -14.8, "HSE06, relaxed": -15.7}, "range_in_decades": 2.0}, "250 °C": {"prefactor_THz": 0.98, "log10_of_the_rate_per_second": {"r²SCAN": -8.5, "HSE06": -7.9, "DD-PBE0": -7.8, "HISS": -7.1, "HSE06, relaxed": -7.7}, "range_in_decades": 1.4}, "400 °C": {"prefactor_THz": 1.1, "log10_of_the_rate_per_second": {"r²SCAN": -3.9, "HSE06": -3.4, "DD-PBE0": -3.4, "HISS": -2.8, "HSE06, relaxed": -3.3}, "range_in_decades": 1.1}}}], "barriers_of_the_other_hops_that_were_found,_in_r²SCAN_at_the_lower_cutoff_eV": [2.71]}], "note_on_the_runs": "A run of rough relaxations has up to four, with the time of all and the steps of the longest.", "run_times": ["rough r²SCAN relaxations of a search, in our DFT code, 3 runs (182 atoms): 946 to 1,134 s each on 4 vCPUs (AMD EPYC).", "rough r²SCAN bands, with their saddles and descents, in our DFT code, 6 runs (182 atoms): 1,020 to 6,191 s each on 4 vCPUs (AMD EPYC, Intel Xeon).", "r²SCAN saddle search and single point, in our DFT code (182 atoms): 287 s on 8 vCPUs (AMD EPYC).", "single points in HSE06, DD-PBE0, HISS, with the search for lower states, in our DFT code, 2 runs (182 atoms): 1,167 to 1,269 s each on 16 vCPUs (Intel Xeon).", "HSE06 saddle search and single point, in our DFT code (182 atoms): 1,170 s on 16 vCPUs (AMD EPYC).", "r²SCAN relaxation and single point, in our DFT code (182 atoms): 273 s on 8 vCPUs (AMD EPYC).", "HSE06 relaxation and single point, in our DFT code (182 atoms): 601 s on 16 vCPUs (AMD EPYC).", "the whole cell's rough r²SCAN force constants, by finite differences, in our DFT code, 2 runs (182 atoms): 227 to 273 s each on one H100."]}